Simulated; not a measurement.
{"series": "Pd clusters on Rh(111)", "what_changes": "the number of atoms", "about": "These values are gathered from the members' own records, and the series may have further members that aren't given here. A pair of members is compared in the methods that have both. The methods disagree on it if two put it in opposite orders, each by more than any stated margin, and it's otherwise too close to tell if one is within that margin. Signs are counted likewise. A percentage is null where the mean size is within the margin. Agreement between methods doesn't show that they're right.", "quantities": [{"quantity": "binding of the last atom, against a lone adatom, in eV", "methods_and_checks": ["Slab DFT in our DFT code, on the lowest flat and heaped clusters that a search with learned potentials and DFT found. Each semilocal method relaxed those, and any hybrid's or VASP's values are single points. A positive binding is a gain. One that breaks or much stretches a bond of the slab counts as reacted, and is used only where no other was found, or where most clusters react. A cluster is heaped if an atom sits on top of others, or stands over 1.2 Å above one and clearly further from the slab, so an upright one counts. Any other is called flat, and can be tilted, puckered or even three-dimensional. Either may be a saddle. This method missed our own marks against measurements. In r²SCAN+rVV10, dimers' binding on metals had a median error of 47% (0.09 eV; always guessing the measured median gives 34%), too strong in 6 of 14, with the right sign in 10 of 11 changes over 0.1 eV. Lone atoms' binding, nearly all on metals, had a median error of 26% (0.53 eV; always guessing the measured median gives 15%), too strong in 21 of 26, with the right sign in 48 of 62 changes over 0.1 eV. Whether the flat cluster of six is the lower gave the observed wetting in 50 of 59 pairs, and wrongly said 'wets' in 9 and 'does not wet' in 0, while guessing that metals alone are wetted gets 50. No nitride, silica or passivated face was among these. The search can miss a form's lowest cluster, and the slab, its mesh or a sheet's cell can be too small. A search of twice the effort from another seed, on 25 random pairs whose surface mostly stays intact, ended over 0.1 eV lower for 8 of 129 structures and as much higher for 1 (by at most 1.2 eV, or 11% of that one's binding against free atoms). It found 6 forms that the first hadn't, and missed 3. With a denser mesh (and a metal one layer thicker) or a wider sheet, the binding per atom of 12 clusters of four against free atoms moved by at most 0.09 eV (2%). Heaped less flat moved by at most 0.11 eV (10% of its mean size), but for one case whose new search missed the lowest heap, by 2.0 eV."], "members": [{"member": "2 atoms", "note": "Its own record lists doubts.", "PBEsol": 0.3, "r²SCAN+rVV10": 0.29, "RPBE": 0.2}, {"member": "3 atoms", "note": "Its own record lists doubts.", "PBEsol": 0.54, "r²SCAN+rVV10": 0.51, "RPBE": 0.35}, {"member": "4 atoms", "note": "Its own record lists doubts.", "PBEsol": 0.56, "r²SCAN+rVV10": 0.53, "RPBE": 0.35}, {"member": "5 atoms", "note": "Its own record lists doubts.", "PBEsol": 0.68, "r²SCAN+rVV10": 0.65, "RPBE": 0.44}, {"member": "6 atoms", "note": "Its own record lists doubts.", "PBEsol": 0.75, "r²SCAN+rVV10": 0.73, "RPBE": 0.5}], "agreement": {"margin": 0.05, "all methods": {"on_each_member's_sign": {"agree": 5, "disagree": 0}, "on_each_pair's_order": {"agree": 9, "disagree": 0, "too_close_to_tell": 1}}, "r²SCAN+rVV10 against PBEsol": {"on_each_member's_sign": {"agree": 5, "disagree": 0}, "on_each_pair's_order": {"agree": 9, "disagree": 0, "too_close_to_tell": 1}, "mean_difference": -0.024, "mean_absolute_difference_as_percent_of_the_mean_size": 4.2, "mean_absolute_difference_in_changes_between_members_as_percent_of_their_mean_size": 4.8}, "RPBE against PBEsol": {"on_each_member's_sign": {"agree": 5, "disagree": 0}, "on_each_pair's_order": {"agree": 9, "disagree": 0, "too_close_to_tell": 1}, "mean_difference": -0.198, "mean_absolute_difference_as_percent_of_the_mean_size": 35.0, "mean_absolute_difference_in_changes_between_members_as_percent_of_their_mean_size": 33.7}}}, {"quantity": "energy per atom over the bulk metal, in eV", "methods_and_checks": ["Slab DFT in our DFT code, on the lowest flat and heaped clusters that a search with learned potentials and DFT found. Each semilocal method relaxed those, and any hybrid's or VASP's values are single points. A positive binding is a gain. One that breaks or much stretches a bond of the slab counts as reacted, and is used only where no other was found, or where most clusters react. A cluster is heaped if an atom sits on top of others, or stands over 1.2 Å above one and clearly further from the slab, so an upright one counts. Any other is called flat, and can be tilted, puckered or even three-dimensional. Either may be a saddle. This method missed our own marks against measurements. In r²SCAN+rVV10, dimers' binding on metals had a median error of 47% (0.09 eV; always guessing the measured median gives 34%), too strong in 6 of 14, with the right sign in 10 of 11 changes over 0.1 eV. Lone atoms' binding, nearly all on metals, had a median error of 26% (0.53 eV; always guessing the measured median gives 15%), too strong in 21 of 26, with the right sign in 48 of 62 changes over 0.1 eV. Whether the flat cluster of six is the lower gave the observed wetting in 50 of 59 pairs, and wrongly said 'wets' in 9 and 'does not wet' in 0, while guessing that metals alone are wetted gets 50. No nitride, silica or passivated face was among these. The search can miss a form's lowest cluster, and the slab, its mesh or a sheet's cell can be too small. A search of twice the effort from another seed, on 25 random pairs whose surface mostly stays intact, ended over 0.1 eV lower for 8 of 129 structures and as much higher for 1 (by at most 1.2 eV, or 11% of that one's binding against free atoms). It found 6 forms that the first hadn't, and missed 3. With a denser mesh (and a metal one layer thicker) or a wider sheet, the binding per atom of 12 clusters of four against free atoms moved by at most 0.09 eV (2%). Heaped less flat moved by at most 0.11 eV (10% of its mean size), but for one case whose new search missed the lowest heap, by 2.0 eV."], "members": [{"member": "2 atoms", "note": "Its own record lists doubts.", "PBEsol": 0.57, "r²SCAN+rVV10": 0.58, "RPBE": 0.31}, {"member": "3 atoms", "note": "Its own record lists doubts.", "PBEsol": 0.44, "r²SCAN+rVV10": 0.46, "RPBE": 0.22}, {"member": "4 atoms", "note": "Its own record lists doubts.", "PBEsol": 0.37, "r²SCAN+rVV10": 0.4, "RPBE": 0.18}, {"member": "5 atoms", "note": "Its own record lists doubts.", "PBEsol": 0.31, "r²SCAN+rVV10": 0.33, "RPBE": 0.14}, {"member": "6 atoms", "note": "Its own record lists doubts.", "PBEsol": 0.25, "r²SCAN+rVV10": 0.28, "RPBE": 0.1}], "agreement": {"margin": 0.04, "all methods": {"on_each_member's_sign": {"agree": 5, "disagree": 0}, "on_each_pair's_order": {"agree": 7, "disagree": 0, "too_close_to_tell": 3}}, "r²SCAN+rVV10 against PBEsol": {"on_each_member's_sign": {"agree": 5, "disagree": 0}, "on_each_pair's_order": {"agree": 10, "disagree": 0}, "mean_difference": 0.022, "mean_absolute_difference_as_percent_of_the_mean_size": 5.7, "mean_absolute_difference_in_changes_between_members_as_percent_of_their_mean_size": 6.5}, "RPBE against PBEsol": {"on_each_member's_sign": {"agree": 5, "disagree": 0}, "on_each_pair's_order": {"agree": 7, "disagree": 0, "too_close_to_tell": 3}, "mean_difference": -0.198, "mean_absolute_difference_as_percent_of_the_mean_size": 51.0, "mean_absolute_difference_in_changes_between_members_as_percent_of_their_mean_size": 35.1}}}, {"quantity": "heaped less flat, for the whole cluster (positive if flat is lower), in eV", "methods_and_checks": ["Slab DFT in our DFT code, on the lowest flat and heaped clusters that a search with learned potentials and DFT found. Each semilocal method relaxed those, and any hybrid's or VASP's values are single points. A positive binding is a gain. One that breaks or much stretches a bond of the slab counts as reacted, and is used only where no other was found, or where most clusters react. A cluster is heaped if an atom sits on top of others, or stands over 1.2 Å above one and clearly further from the slab, so an upright one counts. Any other is called flat, and can be tilted, puckered or even three-dimensional. Either may be a saddle. This method missed our own marks against measurements. In r²SCAN+rVV10, dimers' binding on metals had a median error of 47% (0.09 eV; always guessing the measured median gives 34%), too strong in 6 of 14, with the right sign in 10 of 11 changes over 0.1 eV. Lone atoms' binding, nearly all on metals, had a median error of 26% (0.53 eV; always guessing the measured median gives 15%), too strong in 21 of 26, with the right sign in 48 of 62 changes over 0.1 eV. Whether the flat cluster of six is the lower gave the observed wetting in 50 of 59 pairs, and wrongly said 'wets' in 9 and 'does not wet' in 0, while guessing that metals alone are wetted gets 50. No nitride, silica or passivated face was among these. The search can miss a form's lowest cluster, and the slab, its mesh or a sheet's cell can be too small. A search of twice the effort from another seed, on 25 random pairs whose surface mostly stays intact, ended over 0.1 eV lower for 8 of 129 structures and as much higher for 1 (by at most 1.2 eV, or 11% of that one's binding against free atoms). It found 6 forms that the first hadn't, and missed 3. With a denser mesh (and a metal one layer thicker) or a wider sheet, the binding per atom of 12 clusters of four against free atoms moved by at most 0.09 eV (2%). Heaped less flat moved by at most 0.11 eV (10% of its mean size), but for one case whose new search missed the lowest heap, by 2.0 eV."], "members": [{"member": "4 atoms", "note": "Its own record lists doubts.", "PBEsol": 1.33, "r²SCAN+rVV10": 1.4, "RPBE": 1.02}, {"member": "5 atoms", "note": "Its own record lists doubts.", "PBEsol": 1.06, "r²SCAN+rVV10": 1.07, "RPBE": 0.83}, {"member": "6 atoms", "note": "Its own record lists doubts.", "PBEsol": 1.16, "r²SCAN+rVV10": 1.14, "RPBE": 0.97}], "agreement": {"margin": 0.05, "all methods": {"on_each_member's_sign": {"agree": 3, "disagree": 0}, "on_each_pair's_order": {"agree": 2, "disagree": 0, "too_close_to_tell": 1}}, "r²SCAN+rVV10 against PBEsol": {"on_each_member's_sign": {"agree": 3, "disagree": 0}, "on_each_pair's_order": {"agree": 3, "disagree": 0}, "mean_difference": 0.02, "mean_absolute_difference_as_percent_of_the_mean_size": 2.8, "mean_absolute_difference_in_changes_between_members_as_percent_of_their_mean_size": 33.3}, "RPBE against PBEsol": {"on_each_member's_sign": {"agree": 3, "disagree": 0}, "on_each_pair's_order": {"agree": 2, "disagree": 0, "too_close_to_tell": 1}, "mean_difference": -0.243, "mean_absolute_difference_as_percent_of_the_mean_size": 20.6, "mean_absolute_difference_in_changes_between_members_as_percent_of_their_mean_size": 44.4}}}]}